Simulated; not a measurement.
{"formula": "Cs3CmF6", "space_group": "P2_1/c", "property": "orbital make-up of the electronic states", "method": {"name": "r²SCAN, with Löwdin's projections of the states", "program": "our DFT code", "known_error": "In our tests on 61 crystals, our DFT code and VASP agreed within 0.05 eV on a centre and 1 point on a share nine times in ten, but another choice of orbitals often changes a share by 10 to 60% of itself, and typically moves a centre by 0.1 eV, or by 0.3 for an early metal's d and 0.7 for a metal's p."}, "notes": ["Our DFT code projects the states on free atoms' orbitals, made orthogonal by Löwdin's method, and our own script averages over energy, so counts and shares are approximate.", "A shell's centre is the mean energy of the middle 80% of its filled states, over all its element's atoms, and its marks are the means around their 10% and 90% points. Its count includes its share of the bonds, so a formally empty shell has one too.", "What a shell has below the lowest energy that is counted, as in the 2s bands of N, O and F, is left out, so its count can be short.", "Energies are from the valence-band top, and states are counted down to −12 eV, or −17 for Cs 5p. A shell may have gaps between its marks, so its centre is a mean and needn't be a level. Weight in a distant band can pull a mark far out, and the centre too.", "In reality the 5f states of Cm are much changed by spin–orbit coupling and by correlation, which are left out, so their figures are only a rough guide.", "The shares of the highest filled and the lowest empty state are means over any states that are degenerate with them. Those within 0.3 eV can differ, since a flatter band nearby can outweigh that state.", "The empty d shell of Cs isn't projected on, so the other atoms' shares take in part of that weight.", "The d shell of Cm is wide enough to take in part of the neighbours' states, so its weight in the filled states can be too high.", "These states are calculated without spin–orbit coupling, which would split Cs 5p.", "The remaining notes are on the crystal's structure and ground state.", "Nearly all the compounds of Cm from which the hull is built are copies of like elements' compounds, so a missing competing phase is likelier than usual.", "The gap of a halide in r²SCAN is typically 25 to 35% too narrow, by our tests.", "With spin–orbit coupling a gap in r²SCAN is usually too narrow, so it needn't be nearer the real one than the gap without.", "r²SCAN can choose the wrong magnetic order, or give one to a crystal that really has none."], "caution": "Some of these results are doubtful; see the notes after them.", "structure": {"cell": {"a": 6.966, "b": 7.23, "c": 12.032, "beta": 124.87}, "sites": [["Cs", "2a", 0, 0, 0], ["Cs", "4e", 0.2306, 0.0463, 0.7466], ["Cm", "2d", 0.5, 0, 0.5], ["F", "4e", 0.1921, 0.1757, 0.4554], ["F", "4e", 0.2612, 0.7465, 0.4304], ["F", "4e", 0.3911, 0.0553, 0.2847]], "relaxed_in": "r²SCAN", "starting_structure": "a guess, made by putting other elements into another crystal's structure, with its cell estimated from like compounds, by learned potentials and a fit to DFT's volumes"}, "values": {"filled_shells": {"Cs 5p": {"electrons_per_atom": 5.9, "centre_eV": -7.14, "lower_mark_eV": -7.4, "upper_mark_eV": -6.1}, "Cm 6d": {"electrons_per_atom": 1.0, "centre_eV": -3.67, "lower_mark_eV": -5.4, "upper_mark_eV": -3.4}, "Cm 5f": {"electrons_per_atom": 7.1, "centre_eV": -0.43, "lower_mark_eV": -2.2, "upper_mark_eV": 0.0}, "F 2p": {"electrons_per_atom": 5.7, "centre_eV": -3.21, "lower_mark_eV": -3.9, "upper_mark_eV": -2.7}}, "shares_within_0.3_eV_of_the_valence_band_top_percent": {"Cm 5f": 83, "F 2p": 16, "the rest": 1}, "shares_within_0.3_eV_of_the_conduction_band_bottom_percent": {"Cm 5f": 26, "F 2p": 1, "the rest": 73}, "shares_of_the_highest_filled_state_percent": {"Cm 5f": 82, "F 2p": 17, "the rest": 1}, "shares_of_the_lowest_empty_state_percent": {"the rest": 99}, "other_spins_edge_below_the_valence_band_top_eV": 2.6, "other_spins_edge_above_the_conduction_band_bottom_eV": 0.12, "top_and_bottom_have_opposite_spins": false}, "ground_state": {"method": "r²SCAN", "program": "our DFT code", "energy_above_hull_meV_per_atom": 18, "magnetic_order": "ferromagnetic", "kind_of_order_is_decided_in_this_method": false}, "notes_on_the_results": {"notes": ["The highest energy at which Cs 5p holds most of the states is −6.70 eV, and the next band begins 2.55 eV above that.", "The rest of the states lies in shells that aren't named, such as most elements' outer s, or in no orbital, as between the atoms. At the conduction-band bottom it is so large that the named shells are a poor description. Most metals' empty p shells aren't projected on, so their neighbours' counts and shares take in part of that weight.", "The remaining notes are on the crystal's structure and ground state.", "The magnetic order is undecided, since the lowest states are too close to rank with confidence.", "The gap depends on the order: in r²SCAN and on the same k-points, another state, with opposed spins and no net moment, has a gap that is 0.06 eV wider."]}, "run_times": {"this_property": ["Our DFT code, r²SCAN single point with density of states (20 atoms, 48 k-points, 384-point k-mesh for the density of states, spin-polarised): 2.6 min on 16 vCPUs (Intel Xeon)."]}}